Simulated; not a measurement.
{"series": "The ideal strength of diamond-cubic Si in tension along [1 1 1], by its share of C on Si sites", "what_changes": "the guest's share, in an ordered cell", "about": "These values are gathered from the members' own records, and the series may have further members that aren't given here. A pair of members is compared in the methods that have both. The methods disagree on it if two put it in opposite orders, each by more than any stated margin, and it's otherwise too close to tell if one is within that margin. Signs are counted likewise. A percentage is null where the mean size is within the margin. Agreement between methods doesn't show that they're right.", "quantities": [{"quantity": "the peak stress, in GPa", "methods_and_checks": ["The ideal strength is the first peak of the true stress against the engineering strain, along a path that keeps the cell's periodicity and the symmetry that the load leaves. It is an upper bound for a crystal with no defects, and real ones usually fail far below it. But where a guest's first peak comes at under 65% of the strain of the pure host's, its path is followed on, and a clearly higher peak is given in its place, unless the cell keeps a strain of over 5% along the load, or a change in energy of over 0.2 eV, once it's unloaded from there. Each functional followed its own path in VASP 6.6.1 (a patched build), but any value of HSE06's is an estimate from a single point. Earlier instabilities were tested only in the pure host. Values of this sort haven't been checked against measurements."], "members": [{"member": "1 of 32 Si sites", "note": "HSE06's estimate is rough, since on its coarser k-mesh the same estimate of r²SCAN's own stress is 16% off.", "r2SCAN": 19.3, "PBEsol": 19.3, "RPBE": 16.4, "HSE06": 22.9}, {"member": "1 of 16 Si sites", "note": "HSE06's estimate is rough, since on its coarser k-mesh the same estimate of r²SCAN's own stress is 11% off. In r²SCAN the structure changes abruptly, or the stress dips, just past 10.0% strain and 15.0 GPa, so its highest stress may be another form's. In PBEsol the structure changes abruptly, or the stress dips, just past 11.2% strain and 15.0 GPa, so its highest stress may be another form's. In RPBE the structure changes abruptly, or the stress dips, just past 10.0% strain and 12.7 GPa, so its highest stress may be another form's.", "r2SCAN": 17.2, "PBEsol": 16.6, "RPBE": 14.5, "HSE06": 18.3}, {"member": "1 of 8 Si sites", "r2SCAN": 18.9, "PBEsol": 18.8, "RPBE": 16.2, "HSE06": 20.4}], "agreement": {"margin": 0.2, "all methods": {"on_each_member's_sign": {"agree": 3, "disagree": 0}, "on_each_pair's_order": {"agree": 2, "disagree": 0, "too_close_to_tell": 1}}, "PBEsol against r2SCAN": {"on_each_member's_sign": {"agree": 3, "disagree": 0}, "on_each_pair's_order": {"agree": 3, "disagree": 0}, "mean_difference": -0.233, "mean_absolute_difference_as_percent_of_the_mean_size": 1.3, "mean_absolute_difference_in_changes_between_members_as_percent_of_their_mean_size": 28.6}, "RPBE against r2SCAN": {"on_each_member's_sign": {"agree": 3, "disagree": 0}, "on_each_pair's_order": {"agree": 2, "disagree": 0, "too_close_to_tell": 1}, "mean_difference": -2.77, "mean_absolute_difference_as_percent_of_the_mean_size": 15.0, "mean_absolute_difference_in_changes_between_members_as_percent_of_their_mean_size": 9.5}, "HSE06 against r2SCAN": {"on_each_member's_sign": {"agree": 3, "disagree": 0}, "on_each_pair's_order": {"agree": 3, "disagree": 0}, "mean_difference": 2.07, "mean_absolute_difference_as_percent_of_the_mean_size": 11.2, "mean_absolute_difference_in_changes_between_members_as_percent_of_their_mean_size": 119.0}}}, {"quantity": "the peak stress's change from the pure host's, in per cent", "methods_and_checks": ["The ideal strength is the first peak of the true stress against the engineering strain, along a path that keeps the cell's periodicity and the symmetry that the load leaves. It is an upper bound for a crystal with no defects, and real ones usually fail far below it. But where a guest's first peak comes at under 65% of the strain of the pure host's, its path is followed on, and a clearly higher peak is given in its place, unless the cell keeps a strain of over 5% along the load, or a change in energy of over 0.2 eV, once it's unloaded from there. Each functional followed its own path in VASP 6.6.1 (a patched build), but any value of HSE06's is an estimate from a single point. Earlier instabilities were tested only in the pure host. Values of this sort haven't been checked against measurements."], "members": [{"member": "1 of 32 Si sites", "note": "HSE06's estimate is rough, since on its coarser k-mesh the same estimate of r²SCAN's own stress is 16% off.", "r2SCAN": -9.7, "PBEsol": -4.5, "RPBE": -10.5}, {"member": "1 of 16 Si sites", "note": "HSE06's estimate is rough, since on its coarser k-mesh the same estimate of r²SCAN's own stress is 11% off. In r²SCAN the structure changes abruptly, or the stress dips, just past 10.0% strain and 15.0 GPa, so its highest stress may be another form's. In PBEsol the structure changes abruptly, or the stress dips, just past 11.2% strain and 15.0 GPa, so its highest stress may be another form's. In RPBE the structure changes abruptly, or the stress dips, just past 10.0% strain and 12.7 GPa, so its highest stress may be another form's.", "r2SCAN": -19.7, "PBEsol": -17.7, "RPBE": -21.2}, {"member": "1 of 8 Si sites", "r2SCAN": -11.7, "PBEsol": -6.8, "RPBE": -11.6}], "agreement": {"margin": 2.0, "all methods": {"on_each_member's_sign": {"agree": 3, "disagree": 0}, "on_each_pair's_order": {"agree": 2, "disagree": 0, "too_close_to_tell": 1}}, "PBEsol against r2SCAN": {"on_each_member's_sign": {"agree": 3, "disagree": 0}, "on_each_pair's_order": {"agree": 2, "disagree": 0, "too_close_to_tell": 1}, "mean_difference": 4.03, "mean_absolute_difference_as_percent_of_the_mean_size": 29.4, "mean_absolute_difference_in_changes_between_members_as_percent_of_their_mean_size": 32.0}, "RPBE against r2SCAN": {"on_each_member's_sign": {"agree": 3, "disagree": 0}, "on_each_pair's_order": {"agree": 2, "disagree": 0, "too_close_to_tell": 1}, "mean_difference": -0.733, "mean_absolute_difference_as_percent_of_the_mean_size": 5.8, "mean_absolute_difference_in_changes_between_members_as_percent_of_their_mean_size": 16.0}}}]}